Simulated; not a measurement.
{"formula": "Ca2OTe", "space_group": "P4/nmm", "property": "band gap", "method": {"name": "HSE06, without phonons or spin–orbit coupling, but for the values that name the coupling", "program": "dft", "known_error": "In our tests on 150 semiconductors to which it gave 1 to 4 eV, HSE06 missed the measured gap by 0.3 eV on average, and was up to about 1 eV too narrow in ionic ones."}, "notes": ["The change that spin–orbit coupling makes to the gap is from HSE06 made self-consistent with it.", "In our tests on 16 gaps under 4 eV, HSE06 with the coupling was 0.2 eV narrower than measured on average, and it can be 1 eV narrower in an ionic crystal."], "values": {"band_gap_eV": 2.77, "gap_type": "direct", "valence_top_at": "Γ", "conduction_bottom_at": "Γ", "least_direct_gap_eV": 2.77, "band_gap_with_spin_orbit_eV": 2.55, "least_direct_gap_with_spin_orbit_eV": 2.55}, "structure": {"origin_choice": 2, "cell": {"a": 4.505, "c": 9.035}, "sites": [["Ca", "2a", 0.75, 0.25, 0], ["Ca", "2c", 0.25, 0.25, 0.3246], ["O", "2c", 0.25, 0.25, 0.0776], ["Te", "2c", 0.25, 0.25, 0.6859]], "relaxed_in": "r²SCAN", "starting_structure": "a guess, made by putting other elements into another crystal's structure, and relaxing or resizing it with learned potentials"}, "ground_state": {"method": "r²SCAN", "program": "dft", "energy_above_hull_meV_per_atom": 26, "band_gap_eV": 2.29, "band_gap_with_spin_orbit_eV": 2.11, "magnetic_order": "none"}, "run_times": {"this_property": ["HSE06 single point with band energies, 2 runs (8 atoms): 10 s (18 k-points, bands at 1 k-point) and 22 s (75 k-points, bands at 2 k-points) on 16 vCPUs (AMD EPYC).", "HSE06+SOC single point with band energies (8 atoms, 18 k-points, bands at 1 k-point): 54 s on 16 vCPUs (AMD EPYC).", "Together these used 23 vCPU-minutes."]}}